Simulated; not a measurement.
{"formula": "Au2ScO4", "space_group": "C2/c", "property": "band gap", "method": {"name": "HSE06, without phonons or spin–orbit coupling, but for the values that name the coupling", "program": "dft", "known_error": "We have no test on such magnets, and in our tests on 44 magnetic insulators of 3d metals HSE06 missed the measured gap by 0.7 eV on average."}, "notes": ["Whether the gap is direct is judged in the zone of the magnetic cell, which is twice as large as the crystal's primitive cell and folds its bands.", "That is with the moments along c, and is only an estimate, since a magnet's band edges may be other states in the two methods.", "The remaining notes are on the crystal's structure and ground state.", "r²SCAN can choose the wrong magnetic order, or give one to a crystal that really has none."], "values": {"band_gap_eV": 1.77, "gap_type": "indirect", "least_direct_gap_eV": 1.84, "band_gap_with_spin_orbit_eV": 1.75, "sizes_of_the_largest_moments_within_atomic_spheres_μB": {"Au": 0.48, "O": 0.13}}, "structure": {"cell": {"a": 8.04, "b": 9.795, "c": 5.752, "beta": 132.81}, "sites": [["Au", "4a", 0, 0, 0], ["Au", "4c", 0.25, 0.25, 0], ["Sc", "4e", 0, 0.3741, 0.25], ["O", "8f", 0.1666, 0.4281, 0.0788], ["O", "8f", 0.1848, 0.184, 0.2613]], "relaxed_in": "r²SCAN", "starting_structure": "a guess, made by putting other elements into another crystal's structure, and relaxing or resizing it with learned potentials"}, "ground_state": {"method": "r²SCAN", "program": "dft", "energy_above_hull_meV_per_atom": 131, "band_gap_eV": 0.62, "band_gap_with_spin_orbit_eV": 0.6, "magnetic_order": "antiferromagnetic"}, "notes_on_the_results": {"notes": ["The gap with spin–orbit coupling is HSE06's, less the 0.02 eV that the coupling takes from the gap in r²SCAN on this structure."]}, "run_times": {"this_property": ["HSE06 single point with band energies (28 atoms, 24 k-points, bands at 7 k-points, spin-polarised): 74 s on 16 vCPUs (AMD EPYC)."]}}